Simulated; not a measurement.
{"material": "Pm-3m SrHg(110) on Cmcm Ca₃VN₃(001)", "family": "metals on semiconductors and insulators", "design": {"substrate": "Ca3VN3", "film": "SrHg", "fit": 1}, "method": "One abrupt interface between two stoichiometric slabs in vacuum, at 0 K, with the film strained to the substrate. Indices are on the axes of each space group's standard setting. Each crystal was relaxed beforehand in r²SCAN+rVV10 in VASP. The learned potential PET-MAD ranked its faces and endings, and with D3 chose the arrangement, and but for magnetic metals and some other magnets set the film's thinning and inner displacements and each slab's far face, which DFT holds as they are. r²SCAN+rVV10 in our DFT code (PAW, 480 eV, dipole correction) relaxed up to 6 Å on each side of the interface, and the same atoms of each slab alone, for up to three pairs of endings. The values are those of the pair with the highest work of separation less the cost of its two cuts, which is the potential's less what the bare slabs gain in DFT. Band edges are those of the unstrained bulk crystals in HSE06, plus any spin–orbit shift from r²SCAN in VASP, lined up by the atoms' potentials in each slab's middle, and followed to the interface along any field there.", "check_against_measurements": {"summary": "The barriers were compared with published measurements on 249 pairs, whatever face was measured and with a pair's two barriers related by its measured gap, and were 0.45 eV off for electrons and 0.53 for holes (root mean square), with the largest misses on wide gaps. Their differences between two substrates under one metal beat predicting none, though for electrons only narrowly without the gaps of over 5 eV, but those between two metals on one substrate didn't: they were 0.44 eV off against 0.38, though 70% of those measured at 0.2 eV or more had the right sign. The works were compared with those of 62 pairs, mostly from liquid drops on ceramics or glass and then raised by 28% (the median by which the solid metals' calculated surface energies exceed their liquids' measured surface tensions), and were 0.76 J/m² too high on average, most of all on nitrides, SiC and diamond, and their differences were worse than predicting none (1.04 against 0.54 J/m²). The dipole is unchecked. Where two metals' barriers were calculated to differ by 0.65 eV or more, the measured difference was typically a third of that, so a ranking of metals is the calculation's, and may not hold in real contacts. The 25 electron barriers that were calculated at 0.6 eV or less, with 1.5 eV or more for holes, were 0.5 eV too low on average. About a fifth of the library was added after this comparison: most of its magnets, ordered alloys and semimetals, every crystal of over 24 atoms, and those with Pr, Nd or a noble gas. Eleven electron barriers with those metals, seven of them Cr's, were then 0.77 eV off, or 0.43 without Cr on BN, which was 2.2 eV too low. Three more were stopped unfinished.", "properties": {"electron barrier": {"bar": "missed, with an error in a change of substrate of 0.63 eV, against a bar of 0.40 and 1.31 for predicting no change", "least_change_taken_as_resolved": "0.65 eV"}, "hole barrier": {"bar": "missed, with an error in a change of substrate of 0.80 eV, against a bar of 0.40 and 1.71 for predicting no change", "least_change_taken_as_resolved": "0.8 eV"}}, "failed": {"a barrier's change between two metals on one substrate": "an error of 0.44 eV, against a bar of 0.40 and 0.38 for predicting no change", "work of separation": "an error in a change of 1.04 J/m², against a bar of 0.45 and 0.54 for predicting no change"}}, "known_limit": "Against measurements of liquid metals on crystals with a gap, this method's works of separation did worse than predicting no change. They are those of ideal, clean faces, and can be many times the measured ones, above all on diamond, SiC and nitrides.", "warnings": ["Nothing tests how far the two crystals would react in time, or whether this interface could be grown. Other faces, endings or oxygen contents can give very different values."], "caution": "Some of these results are doubtful; see the notes after them.", "substrate": {"formula": "Ca3VN3", "space_group": "Cmcm", "lattice_lengths_A": [8.495, 10.317, 5.046], "face": "(001)", "cells_in_the_ending": 1, "outer_planes_before_relaxing": "Ca₃VN₃, Ca₃VN₃ at 2.5 Å", "on_the_relaxed_bare_face": "each element's outermost atom lies at a depth of 0.0 Å for V, 0.0 Å for Ca and 0.1 Å for N", "hse06_gap_eV": 1.91, "r2scan_rvv10_gap_without_spin_orbit_coupling_eV": 1.05, "spin_orbit_coupling_included": false, "bare_ionisation_energy_eV": 4.07, "bare_electron_affinity_eV": 2.16}, "film": {"formula": "SrHg", "space_group": "Pm-3m", "lattice_lengths_A": [3.949, 3.949, 3.949], "face": "(110)", "cells_in_the_ending": 1, "outer_planes_before_relaxing": "SrHg, SrHg at 2.8 Å", "on_the_relaxed_bare_face": "each element's outermost atom lies at a depth of 0.0 Å for Sr and 0.3 Å for Hg", "note": "The lattice lengths are the unstrained crystal's, and the bare levels the strained film's.", "bare_work_function_eV": 2.99}, "fit": "4 cells of SrHg(110) on 2 of Ca₃VN₃(001), with [1-1-1] along [1-10], in 87.7 Å² and 166 atoms; the film is strained by +2.1% and −2.7% in the plane and +0.1% along its normal", "values": {"electron_barrier_eV": 0.65, "hole_barrier_eV": 1.26, "work_of_separation_J_per_m2": 1.16, "shortest_distance_across_A": 2.62, "interface_dipole_eV": 0.18}, "standard_errors": {}, "definitions": {"electron_barrier_eV": "The substrate's conduction edge less the Fermi level.", "hole_barrier_eV": "The Fermi level less the substrate's valence edge.", "work_of_separation_J_per_m2": "The energy to part the interface into two relaxed slabs, with the film still strained.", "shortest_distance_across_A": "The shortest distance between an atom of the substrate and one of the film.", "interface_dipole_eV": "How far joining raises the film's levels against the substrate's, from where a common vacuum level puts them."}, "search": ["the learned potential PET-MAD, with D3's dispersion, relaxed 32 placings, and has a work of separation of 1.16 J/m² for this one", "Ca₃VN₃ ends, before relaxing and in one cell of its face, in Ca₃VN₃, Ca₃VN₃ at 2.5 Å", "SrHg ends, before relaxing and in one cell of its face, in SrHg, SrHg at 2.8 Å"], "other_endings": [], "bonding": "shortest distance across 2.62 Å (Sr–N, the film's atom first); contacts within 1.17 times their covalent radii and 0.7 Å of both atoms' shortest: Sr–N 4.6 per nm² at 2.62–2.78 Å, Hg–Ca 6.8 per nm² at 3.09–3.47 Å, Sr–V 2.3 per nm² at 3.35–3.36 Å, Sr–Ca 1.1 per nm² at 3.47 Å", "structure": {"cell_A": [[6.682, 0.0, 0.0], [-2.565, 13.117, 0.0], [0.0, 0.0, 48.0]], "symbols": "Ca Ca Ca V N N N Ca Ca Ca V N N N Ca Ca Ca V N N N Ca Ca Ca V N N N Ca Ca Ca V N N N Ca Ca Ca V N N N Ca Ca Ca V N N N Ca Ca Ca V N N N Ca Ca Ca V N N N Ca Ca Ca V N N N Ca Ca Ca V N N N Ca Ca Ca V N N N Ca Ca Ca V N N N Ca Ca Ca V N N N Ca Ca Ca V N N N Ca Ca Ca V N N N Ca Ca Ca V N N N Ca Ca Ca V N N N Sr Hg Sr Hg Sr Hg Sr Hg Sr Hg Sr Hg Sr Hg Sr Hg Sr Hg Sr Hg Sr Hg Sr Hg Sr Hg Sr Hg Sr Hg Sr Hg Sr Hg Sr Hg Sr Hg Sr Hg", "substrate_atoms": 126, "positions_from_the_learned_potential_A": [[-0.47, 5.9, 6.98], [0.59, 2.57, 7.08], [2.99, 5.48, 7.08], [4.24, 2.01, 7.01], [5.64, 0.85, 7.12], [2.62, 1.21, 7.06], [4.72, 3.75, 7.07], [5.8, 0.73, 9.52], [4.77, 3.93, 9.49], [2.46, 1.13, 9.49], [1.12, 4.58, 9.45], [-0.28, 5.74, 9.46], [2.74, 5.37, 9.5], [0.66, 2.84, 9.5], [-0.42, 5.85, 11.98], [0.63, 2.64, 11.98], [2.93, 5.44, 11.98], [4.27, 1.99, 11.98], [5.67, 0.83, 11.98], [2.65, 1.19, 11.98], [4.74, 3.73, 11.98], [5.82, 0.71, 14.5], [4.77, 3.92, 14.5], [2.47, 1.12, 14.5], [1.13, 4.57, 14.5], [-0.27, 5.72, 14.5], [2.75, 5.36, 14.5], [0.66, 2.83, 14.5], [-0.42, 5.85, 17.02], [0.63, 2.64, 17.02], [2.93, 5.44, 17.02], [4.27, 1.99, 17.02], [5.67, 0.83, 17.02], [2.65, 1.19, 17.02], [4.74, 3.73, 17.02], [5.82, 0.71, 19.55], [4.77, 3.92, 19.55], [2.47, 1.12, 19.55], [1.13, 4.57, 19.55], [-0.27, 5.72, 19.55], [2.75, 5.36, 19.55], [0.66, 2.83, 19.55], [-0.42, 5.85, 22.07], [0.63, 2.64, 22.07], [2.93, 5.44, 22.07], [4.27, 1.99, 22.07], [5.67, 0.83, 22.07], [2.65, 1.19, 22.07], [4.74, 3.73, 22.07], [5.82, 0.74, 24.49], [4.81, 3.94, 24.56], [2.46, 1.09, 24.56], [1.17, 4.57, 24.54], [-0.25, 5.72, 24.56], [2.79, 5.36, 24.57], [0.7, 2.82, 24.54], [-0.32, 5.91, 26.99], [0.67, 2.58, 26.92], [3.03, 5.49, 26.99], [4.33, 2.06, 27.17], [5.63, 0.89, 26.82], [2.7, 1.26, 27.13], [4.9, 3.8, 27.16], [-1.75, 12.45, 6.98], [-0.69, 9.13, 7.08], [1.7, 12.04, 7.08], [2.96, 8.56, 7.01], [4.36, 7.41, 7.12], [1.33, 7.77, 7.06], [3.43, 10.31, 7.07], [4.52, 7.29, 9.52], [3.49, 10.49, 9.49], [1.18, 7.68, 9.49], [-0.16, 11.14, 9.45], [-1.56, 12.29, 9.46], [1.45, 11.92, 9.5], [-0.62, 9.4, 9.5], [-1.7, 12.41, 11.98], [-0.66, 9.19, 11.98], [1.65, 12.0, 11.98], [2.99, 8.54, 11.98], [4.39, 7.39, 11.98], [1.36, 7.75, 11.98], [3.45, 10.29, 11.98], [4.54, 7.27, 14.5], [3.49, 10.48, 14.5], [1.18, 7.68, 14.5], [-0.15, 11.13, 14.5], [-1.55, 12.28, 14.5], [1.47, 11.92, 14.5], [-0.62, 9.38, 14.5], [-1.7, 12.41, 17.02], [-0.66, 9.19, 17.02], [1.65, 12.0, 17.02], [2.99, 8.54, 17.02], [4.39, 7.39, 17.02], [1.36, 7.75, 17.02], [3.45, 10.29, 17.02], [4.54, 7.27, 19.55], [3.49, 10.48, 19.55], [1.18, 7.68, 19.55], [-0.15, 11.13, 19.55], [-1.55, 12.28, 19.55], [1.47, 11.92, 19.55], [-0.62, 9.38, 19.55], [-1.7, 12.41, 22.07], [-0.66, 9.19, 22.07], [1.65, 12.0, 22.07], [2.99, 8.54, 22.07], [4.39, 7.39, 22.07], [1.36, 7.75, 22.07], [3.45, 10.29, 22.07], [4.56, 7.32, 24.56], [3.38, 10.5, 24.56], [1.21, 7.65, 24.5], [-0.23, 11.12, 24.56], [-1.63, 12.26, 24.61], [1.38, 11.95, 24.52], [-0.62, 9.36, 24.59], [-2.01, 12.26, 27.13], [-0.44, 9.13, 27.04], [1.46, 12.19, 26.89], [2.97, 8.56, 27.09], [4.45, 7.48, 27.12], [1.44, 7.66, 26.88], [3.09, 10.37, 27.12], [2.25, 0.79, 41.02], [3.27, 4.07, 40.76], [4.43, 2.43, 38.11], [1.09, 2.44, 38.24], [2.25, 0.8, 35.37], [3.28, 4.08, 35.37], [4.31, 2.37, 32.72], [0.94, 2.61, 32.4], [2.4, 0.99, 29.73], [2.14, 4.27, 29.72], [-0.06, 4.07, 41.02], [0.96, 7.35, 40.76], [2.12, 5.71, 38.11], [5.46, 5.72, 38.24], [-0.06, 4.08, 35.37], [0.96, 7.36, 35.37], [2.1, 5.77, 32.55], [5.43, 5.66, 32.66], [5.54, 3.93, 29.72], [1.1, 7.27, 29.68], [4.31, 7.35, 41.02], [-1.35, 10.63, 40.76], [-0.19, 8.99, 38.11], [3.15, 9.0, 38.24], [4.31, 7.36, 35.37], [-1.35, 10.63, 35.37], [-0.09, 9.0, 32.56], [3.25, 9.06, 32.67], [4.46, 7.52, 29.85], [-0.86, 10.84, 29.83], [1.99, 10.63, 41.02], [5.59, 0.8, 40.76], [4.18, 12.27, 38.11], [0.84, 12.28, 38.24], [1.99, 10.63, 35.37], [5.59, 0.8, 35.37], [4.26, 12.35, 32.55], [0.89, 12.21, 32.47], [2.39, 10.49, 29.74], [5.7, 0.68, 29.8]], "relaxed_positions_A": [[-0.47, 5.9, 6.98], [0.59, 2.57, 7.08], [2.99, 5.48, 7.08], [4.24, 2.01, 7.01], [5.64, 0.85, 7.12], [2.62, 1.21, 7.06], [4.72, 3.75, 7.07], [5.8, 0.73, 9.52], [4.77, 3.93, 9.49], [2.46, 1.13, 9.49], [1.12, 4.58, 9.45], [-0.28, 5.74, 9.46], [2.74, 5.37, 9.5], [0.66, 2.84, 9.5], [-0.42, 5.85, 11.98], [0.63, 2.64, 11.98], [2.93, 5.44, 11.98], [4.27, 1.99, 11.98], [5.67, 0.83, 11.98], [2.65, 1.19, 11.98], [4.74, 3.73, 11.98], [5.82, 0.71, 14.5], [4.77, 3.92, 14.5], [2.47, 1.12, 14.5], [1.13, 4.57, 14.5], [-0.27, 5.72, 14.5], [2.75, 5.36, 14.5], [0.66, 2.83, 14.5], [-0.42, 5.85, 17.02], [0.63, 2.64, 17.02], [2.93, 5.44, 17.02], [4.27, 1.99, 17.02], [5.67, 0.83, 17.02], [2.65, 1.19, 17.02], [4.74, 3.73, 17.02], [5.82, 0.71, 19.55], [4.77, 3.92, 19.55], [2.47, 1.12, 19.55], [1.13, 4.57, 19.55], [-0.27, 5.72, 19.55], [2.75, 5.36, 19.55], [0.66, 2.83, 19.55], [-0.42, 5.85, 22.07], [0.63, 2.64, 22.07], [2.93, 5.44, 22.07], [4.27, 1.99, 22.07], [5.67, 0.83, 22.07], [2.65, 1.19, 22.07], [4.74, 3.73, 22.07], [5.83, 0.72, 24.53], [4.81, 3.92, 24.6], [2.47, 1.09, 24.6], [1.17, 4.57, 24.58], [-0.24, 5.71, 24.59], [2.8, 5.34, 24.61], [0.7, 2.82, 24.57], [-0.3, 5.91, 27.11], [0.66, 2.58, 27.01], [3.03, 5.48, 27.06], [4.3, 2.05, 27.15], [5.61, 0.9, 26.85], [2.68, 1.22, 27.18], [4.88, 3.79, 27.23], [-1.75, 12.45, 6.98], [-0.69, 9.13, 7.08], [1.7, 12.04, 7.08], [2.96, 8.56, 7.01], [4.36, 7.41, 7.12], [1.33, 7.77, 7.06], [3.43, 10.31, 7.07], [4.52, 7.29, 9.52], [3.49, 10.49, 9.49], [1.18, 7.68, 9.49], [-0.16, 11.14, 9.45], [-1.56, 12.29, 9.46], [1.45, 11.92, 9.5], [-0.62, 9.4, 9.5], [-1.7, 12.41, 11.98], [-0.66, 9.19, 11.98], [1.65, 12.0, 11.98], [2.99, 8.54, 11.98], [4.39, 7.39, 11.98], [1.36, 7.75, 11.98], [3.45, 10.29, 11.98], [4.54, 7.27, 14.5], [3.49, 10.48, 14.5], [1.18, 7.68, 14.5], [-0.15, 11.13, 14.5], [-1.55, 12.28, 14.5], [1.47, 11.92, 14.5], [-0.62, 9.38, 14.5], [-1.7, 12.41, 17.02], [-0.66, 9.19, 17.02], [1.65, 12.0, 17.02], [2.99, 8.54, 17.02], [4.39, 7.39, 17.02], [1.36, 7.75, 17.02], [3.45, 10.29, 17.02], [4.54, 7.27, 19.55], [3.49, 10.48, 19.55], [1.18, 7.68, 19.55], [-0.15, 11.13, 19.55], [-1.55, 12.28, 19.55], [1.47, 11.92, 19.55], [-0.62, 9.38, 19.55], [-1.7, 12.41, 22.07], [-0.66, 9.19, 22.07], [1.65, 12.0, 22.07], [2.99, 8.54, 22.07], [4.39, 7.39, 22.07], [1.36, 7.75, 22.07], [3.45, 10.29, 22.07], [4.58, 7.31, 24.62], [3.39, 10.49, 24.62], [1.22, 7.65, 24.54], [-0.22, 11.12, 24.6], [-1.62, 12.25, 24.62], [1.39, 11.95, 24.55], [-0.61, 9.36, 24.62], [-1.99, 12.29, 27.23], [-0.43, 9.14, 27.12], [1.47, 12.18, 26.98], [2.98, 8.55, 27.14], [4.47, 7.47, 27.18], [1.46, 7.65, 26.93], [3.11, 10.35, 27.17], [2.29, 0.77, 41.11], [3.31, 4.05, 40.85], [4.47, 2.41, 38.2], [1.13, 2.42, 38.33], [2.29, 0.78, 35.46], [3.31, 4.05, 35.46], [4.35, 2.34, 32.88], [0.95, 2.61, 32.45], [2.41, 1.0, 29.83], [1.93, 4.3, 29.7], [-0.03, 4.05, 41.11], [1.0, 7.33, 40.85], [2.16, 5.69, 38.2], [5.5, 5.7, 38.33], [-0.03, 4.05, 35.46], [1.0, 7.33, 35.46], [2.13, 5.74, 32.64], [5.44, 5.64, 32.71], [5.37, 3.84, 29.81], [1.11, 7.33, 29.84], [4.34, 7.33, 41.11], [-1.31, 10.61, 40.85], [-0.15, 8.97, 38.2], [3.19, 8.97, 38.33], [4.34, 7.33, 35.46], [-1.31, 10.61, 35.46], [-0.05, 9.0, 32.65], [3.3, 9.03, 32.73], [4.47, 7.53, 29.96], [-0.83, 10.86, 29.89], [2.03, 10.61, 41.11], [5.62, 0.77, 40.85], [4.22, 12.25, 38.2], [0.88, 12.25, 38.33], [2.03, 10.61, 35.46], [5.63, 0.78, 35.46], [4.31, 12.3, 32.67], [0.95, 12.2, 32.53], [2.41, 10.48, 29.84], [5.74, 0.59, 30.01]], "largest_force_eV_per_A": 0.054}, "notes_on_the_results": {"warnings": ["Alone, the slab of Ca₃VN₃ has states deep in its gap, as a face that isn't fully reconstructed does. Its bare levels, the dipole and the work may therefore be far from a real surface's, and so may the line-up where the crystals hardly bond.", "The joined cell has rearranged, moving an atom of Hg in SrHg by 1.4 Å, and another search could end elsewhere."]}, "run_times": ["structure search with the learned potential PET-MAD and D3 (166 atoms): 345 s on 16 vCPUs (AMD EPYC).", "r²SCAN+rVV10 potentials and edges of a bulk crystal in our DFT code (14 atoms): 5 s on 16 vCPUs (AMD EPYC).", "HSE06 band edges of a bulk crystal in our DFT code (14 atoms): 10 s on 16 vCPUs (AMD EPYC).", "r²SCAN+rVV10 relaxation of a slab in our DFT code, 2 runs (40 to 166 atoms): 87 to 2,516 s each on 16 vCPUs (Intel Xeon).", "r²SCAN+rVV10 single point of a slab in our DFT code (166 atoms): 480 s on 60 vCPUs (Intel Xeon).", "r²SCAN+rVV10 relaxation of a slab in our DFT code (126 atoms): 1,470 s on 16 vCPUs (AMD EPYC).", "r²SCAN+rVV10 single point of a slab in our DFT code (126 atoms): 1,015 s on 16 vCPUs (AMD EPYC).", "r²SCAN+rVV10 single point of a slab in our DFT code (40 atoms): 64 s on 16 vCPUs (AMD EPYC)."]}